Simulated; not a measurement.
{"series": "Ordered monolayers: R = 11-hydroxyundecyl; bare Pt(111); 3.75 molecules per nm²", "what_changes": "the head", "about": "These values are gathered from the members' own records, and the series may have further members that aren't given here. A pair of members is compared in the methods that have both. The methods disagree on it if two put it in opposite orders, each by more than any stated margin, and it's otherwise too close to tell if one is within that margin. Signs are counted likewise. A percentage is null where the mean size is within the margin. Agreement between methods doesn't show that they're right.", "quantities": [{"quantity": "the energy of the equation, per molecule, in eV", "methods_and_checks": ["Plane-wave PAW DFT in VASP 6.6.1, at 0 K with no vibrations. rev-vdW-DF2 relaxed the structures, and r²SCAN+rVV10, optB88-vdW and BEEF-vdW are single points on those. These calculations missed our marks against measured monolayers, as their changes of work function are off by 69 to 87%, mostly too negative, and their energies are unchecked. A second, harder search of 55 random layers found a packing over 0.1 eV lower for 3 of them, by up to 0.3 eV (16%). It moved their changes of work function, which depend strongly on the packing, by about 0.14 eV (12%) on average, and by up to 1.6 eV."], "members": [{"member": "R–COOH → RCOO* + ½ H₂", "rev-vdW-DF2": -1.15, "r²SCAN+rVV10": -1.3, "optB88-vdW": -1.58, "BEEF-vdW": -0.7}, {"member": "R–PO(OH)₂ → RPO₃H* + ½ H₂", "rev-vdW-DF2": -1.77, "r²SCAN+rVV10": -2.0, "optB88-vdW": -2.26, "BEEF-vdW": -1.07}, {"member": "R–SH → RS* + ½ H₂", "rev-vdW-DF2": -2.56, "r²SCAN+rVV10": -2.74, "optB88-vdW": -2.84, "BEEF-vdW": -1.93}], "agreement": {"margin": 0.1, "all methods": {"on_each_member's_sign": {"agree": 3, "disagree": 0}, "on_each_pair's_order": {"agree": 3, "disagree": 0}}, "r²SCAN+rVV10 against rev-vdW-DF2": {"on_each_member's_sign": {"agree": 3, "disagree": 0}, "on_each_pair's_order": {"agree": 3, "disagree": 0}, "mean_difference": -0.187, "mean_absolute_difference_as_percent_of_the_mean_size": 10.2, "mean_absolute_difference_in_changes_between_members_as_percent_of_their_mean_size": 5.7}, "optB88-vdW against rev-vdW-DF2": {"on_each_member's_sign": {"agree": 3, "disagree": 0}, "on_each_pair's_order": {"agree": 3, "disagree": 0}, "mean_difference": -0.4, "mean_absolute_difference_as_percent_of_the_mean_size": 21.9, "mean_absolute_difference_in_changes_between_members_as_percent_of_their_mean_size": 14.9}, "BEEF-vdW against rev-vdW-DF2": {"on_each_member's_sign": {"agree": 3, "disagree": 0}, "on_each_pair's_order": {"agree": 3, "disagree": 0}, "mean_difference": 0.593, "mean_absolute_difference_as_percent_of_the_mean_size": 32.5, "mean_absolute_difference_in_changes_between_members_as_percent_of_their_mean_size": 17.7}}}, {"quantity": "the change of work function, in eV", "methods_and_checks": ["Plane-wave PAW DFT in VASP 6.6.1, at 0 K with no vibrations. rev-vdW-DF2 relaxed the structures, and r²SCAN+rVV10, optB88-vdW and BEEF-vdW are single points on those. These calculations missed our marks against measured monolayers, as their changes of work function are off by 69 to 87%, mostly too negative, and their energies are unchecked. A second, harder search of 55 random layers found a packing over 0.1 eV lower for 3 of them, by up to 0.3 eV (16%). It moved their changes of work function, which depend strongly on the packing, by about 0.14 eV (12%) on average, and by up to 1.6 eV."], "members": [{"member": "R–COOH → RCOO* + ½ H₂", "rev-vdW-DF2": -1.7, "r²SCAN+rVV10": -1.7, "optB88-vdW": -1.66, "BEEF-vdW": -1.51}, {"member": "R–PO(OH)₂ → RPO₃H* + ½ H₂", "rev-vdW-DF2": -1.34, "r²SCAN+rVV10": -1.3, "optB88-vdW": -1.3, "BEEF-vdW": -1.16}, {"member": "R–SH → RS* + ½ H₂", "rev-vdW-DF2": -2.23, "r²SCAN+rVV10": -2.23, "optB88-vdW": -2.2, "BEEF-vdW": -2.06}], "agreement": {"margin": 0.3, "all methods": {"on_each_member's_sign": {"agree": 3, "disagree": 0}, "on_each_pair's_order": {"agree": 3, "disagree": 0}}, "r²SCAN+rVV10 against rev-vdW-DF2": {"on_each_member's_sign": {"agree": 3, "disagree": 0}, "on_each_pair's_order": {"agree": 3, "disagree": 0}, "mean_difference": 0.0133, "mean_absolute_difference_as_percent_of_the_mean_size": 0.8, "mean_absolute_difference_in_changes_between_members_as_percent_of_their_mean_size": 4.5}, "optB88-vdW against rev-vdW-DF2": {"on_each_member's_sign": {"agree": 3, "disagree": 0}, "on_each_pair's_order": {"agree": 3, "disagree": 0}, "mean_difference": 0.0367, "mean_absolute_difference_as_percent_of_the_mean_size": 2.1, "mean_absolute_difference_in_changes_between_members_as_percent_of_their_mean_size": 1.1}, "BEEF-vdW against rev-vdW-DF2": {"on_each_member's_sign": {"agree": 3, "disagree": 0}, "on_each_pair's_order": {"agree": 3, "disagree": 0}, "mean_difference": 0.18, "mean_absolute_difference_as_percent_of_the_mean_size": 10.2, "mean_absolute_difference_in_changes_between_members_as_percent_of_their_mean_size": 2.2}}}]}